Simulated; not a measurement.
{"series": "Adsorption of Ta(NMe2)5 on rutile TiO₂(110)", "what_changes": "how the surface is ended", "about": "These values are gathered from the members' own records, and the series may have further members that aren't given here. A pair of members is compared in the methods that have both. The methods disagree on it if two put it in opposite orders, each by more than any stated margin, and it's otherwise too close to tell if one is within that margin. Signs are counted likewise. A percentage is null where the mean size is within the margin. Agreement between methods doesn't show that they're right.", "quantities": [{"quantity": "adsorption energy, in eV", "methods_and_checks": ["Plane-wave PAW DFT, with one adsorbate in a periodic slab's cell. A learned potential proposed the poses, r²SCAN+rVV10 relaxed the best, and the other functionals took its lowest structure, which they relaxed again on metals and left as it was elsewhere, so another form may be lower in them. Each value is for the lowest structure found in which the adsorbate stays whole, counted from the clean slab and the free adsorbate, and is negative for binding. A member that reacted in every start, or in effect in its lowest structure, is missing. Reactions weren't searched for and no barrier was calculated, so a member with no remark on a lower product may be only metastable too. Members can also differ in their cell, as each one's coverage shows, and unlike surfaces in their slab's thickness and in how fully they're ended."], "members": [{"member": "bare rutile TiO₂(110)", "note": "0.9 per nm²; H partly bonded to the surface's Ti at 2.24 Å; its class is unchecked against measurements; its own record has a doubt", "r²SCAN+rVV10": -1.18, "rev-vdW-DF2": -0.98, "RPBE-D3": -1.21, "HSE06-D3": -1.45}, {"member": "chlorinated rutile TiO₂(110), with 2.6 terminal Cl and 2.6 bridging Cl per nm²", "note": "0.9 per nm²; Ta bonded to the surface's Cl at 2.91 Å; its class is unchecked against measurements; its own record has a doubt", "rev-vdW-DF2": -1.24, "RPBE-D3": -1.28, "HSE06-D3": -1.22}, {"member": "fluorinated rutile TiO₂(110), with 5.2 terminal F and 5.2 bridging F per nm²", "note": "0.9 per nm²; no bond to the surface; counted from a metastable form of the clean slab; the search also met a lower product of a reaction, at -1.92 eV in r²SCAN+rVV10; that product may have a partly filled band, so its energy may depend more than usual on the coverage; its class is unchecked against measurements; its own record has a doubt", "r²SCAN+rVV10": -1.68, "rev-vdW-DF2": -1.48, "RPBE-D3": -1.62}]}]}